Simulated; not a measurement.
{"property": "energy of slip along a plane", "host": "AlN", "host_structure": "wurtzite", "slip": "slip by 1/3[1 -1 0 0] on (0 0 0 1), in the glide set", "condition": "−2% of biaxial strain", "series": ["The slip by 1/3[1 -1 0 0] on (0 0 0 1), in the glide set in wurtzite AlN, by biaxial strain"], "definition": "It's the generalised stacking-fault energy: the excess over the perfect crystal, for each unit of area, as the crystal above a plane slips on that below. Its highest value is the unstable fault energy, and isn't a dislocation's Peierls barrier. On the straight path the atoms and the cell relax only along the normal. No atom relaxes along the vector, and the plane keeps its smallest cell, so a lower route may exist. Where the plane has unlike gaps between its layers of atoms, the curve is for one of them, which the structure shows. The strain lies in the fault's plane, and the crystal is free along the normal.", "method": "r²SCAN, with plane waves and PAW, in a leaning periodic cell of 16 atoms with no vacuum, and one slip plane in its 20 Å. The learned potential PET-MAD mapped 77 shifts, up to 0.6 Å to either side of the straight path, in the unstrained neutral crystal. It found no route over 4% lower, and r²SCAN's top fell by under 2% when it was shaken and freed sideways. The plane waves faded out smoothly about a cutoff of 510 eV, with Gaussian smearing of 0.05 eV, and energies are taken to zero width. It was relaxed on 9×9×1 k-points, and its energy is on 15×15×1. The DFT code's search for lower electronic states ran on each final structure, and included magnetic ones. HSE06, PBEsol and LDA repeated the highest points and the end as single points on r²SCAN's structures, at 480, 480 and 480 eV. The structures were scaled by 1.002 for PBEsol and 0.994 for LDA, which brings the pure host to that functional's own volume. HSE06 took the coarser mesh, and its energies add r²SCAN's change from that to the finer one. There is no spin–orbit coupling, and no vibration or temperature. Neighbours are listed out to 2.30 Å, or to 1.22 times the nearest one's distance if that is more.", "known_errors": "The energy of slip hasn't been checked against measurements. Cells half as long again moved six curves' tops by 0.3% on average. A search on a wider grid, with about four times the points, found no lower unbroken path for any of 20 curves drawn at random. The effect of strain or of carriers hasn't been checked against measurements.", "geometry_r2SCAN": {"vector_in_the_printed_cells_ang": [0.0, 1.758, 0.0], "its_length_ang": 1.758, "gap_between_the_atomic_planes_ang": 0.622}, "straight_path": {"highest_energy_mJ_per_m2": {"r2SCAN": 2719, "HSE06": 2730, "PBEsol": 2563, "LDA": 2698}, "agreement": "The methods agree on the sign. They span 167, or 6% of their mean size.", "its_share_of_the_vector": 0.5, "steepest_slope_r2SCAN_GPa": 48.51, "curve_r2SCAN": {"share_of_the_vector": [0.1, 0.2, 0.3, 0.4, 0.5, 0.6, 0.7, 0.8, 0.9, 1.0], "energy_mJ_per_m2": [398, 1206, 1988, 2522, 2719, 2556, 2057, 1311, 538, 155], "restoring_stress_GPa": [39.47, 48.26, 38.75, 21.2, 0.95, -19.28, -36.71, -46.15, -37.82, 0.0], "expansion_along_the_normal_ang": [0.02, 0.08, 0.14, 0.18, 0.2, 0.2, 0.16, 0.12, 0.07, 0.05], "gap_on_the_mesh_eV": [5.22, 4.42, 3.62, 3.0, 2.68, 2.73, 3.1, 3.68, 4.31, 4.62], "shortest_distance_across_the_plane_ang": ["N–Al 1.80", "N–Al 1.76", "N–Al 1.74", "N–Al 1.73", "N–Al 1.73", "N–Al 1.73", "N–Al 1.74", "N–Al 1.76", "N–Al 1.80", "N–Al 1.87"]}, "at_the_highest_point_r2SCAN": {"on_the_coarser_mesh_mJ_per_m2": 2719, "nearest_inequivalent_atoms": [{"element": "N", "height_ang": -2.91, "neighbours_ang": "3 Al at 1.870, 1 Al at 1.880", "bader_charge_e": -2.5}, {"element": "Al", "height_ang": -2.28, "neighbours_ang": "4 N at 1.869", "bader_charge_e": 2.51}, {"element": "N", "height_ang": -0.41, "neighbours_ang": "2 Al at 1.730, 1 Al at 1.867", "bader_charge_e": -2.47}, {"element": "Al", "height_ang": 0.41, "neighbours_ang": "2 N at 1.730, 1 N at 1.879", "bader_charge_e": 2.47}, {"element": "N", "height_ang": 2.29, "neighbours_ang": "3 Al at 1.870, 1 Al at 1.879", "bader_charge_e": -2.51}, {"element": "Al", "height_ang": 2.93, "neighbours_ang": "3 N at 1.870, 1 N at 1.880", "bader_charge_e": 2.5}], "cell_ang": [[3.045, 0.0, 0.0], [1.522, 2.637, 0.0], [0.0, 0.879, 20.328]], "atoms_ang": ["Al 1.522 0.879 0.304", "N 1.522 0.879 2.184", "Al 3.045 1.758 2.825", "N 3.045 1.758 4.705", "Al 1.522 0.879 5.346", "N 1.522 0.879 7.226", "Al 3.045 1.758 7.864", "N 3.045 1.758 9.730", "Al 1.522 1.758 10.551", "N 1.522 1.758 12.430", "Al 3.045 2.637 13.068", "N 3.045 2.637 14.949", "Al 1.522 1.758 15.589", "N 1.522 1.758 17.470", "Al 3.045 2.637 18.111", "N 3.045 2.637 19.991"]}}, "energy_at_the_straight_path's_end_mJ_per_m2": {"r2SCAN": 155, "HSE06": 171, "PBEsol": 138, "LDA": 141}, "perfect_crystal_r2SCAN": {"space_group": "P6_3mc (186)", "unstrained_cell_to_which_the_indices_refer": {"a_ang": 3.107, "b_ang": 3.107, "c_ang": 4.979, "alpha": 90.0, "beta": 90.0, "gamma": 120.0}, "bulk_modulus_at_fixed_shape_and_sites_GPa": 211, "unstrained_gap_eV": 4.91, "stress_xx_yy_zz_GPa_tension_positive": [-10.6, -10.6, 0.0], "atoms": [{"element": "Al", "neighbours_ang": "3 N at 1.865, 1 N at 1.893", "bader_charge_e": 2.5}, {"element": "N", "neighbours_ang": "3 Al at 1.865, 1 Al at 1.893", "bader_charge_e": -2.5}]}, "run_times": ["r²SCAN relaxation of the perfect crystal, in the DFT code (4 atoms): 10 s on 8 vCPUs (AMD EPYC).", "a search of paths of slip on the learned potential PET-MAD (12 atoms): 21 s on 16 vCPUs (AMD EPYC).", "r²SCAN single points of the perfect crystal, in the DFT code (16 atoms): 10 s on 8 vCPUs (AMD EPYC).", "r²SCAN relaxations and single points along a slip, in the DFT code, 2 runs (16 atoms): 123 to 567 s each on 16 vCPUs (Intel Xeon).", "HSE06 single points on r²SCAN's structures, in the DFT code (16 atoms): 175 s on 16 vCPUs (AMD EPYC).", "PBEsol search for the perfect crystal's volume, in the DFT code (4 atoms): 4 s on 8 vCPUs (AMD EPYC).", "PBEsol single points on r²SCAN's structures, in the DFT code (16 atoms): 45 s on 16 vCPUs (Intel Xeon).", "LDA search for the perfect crystal's volume, in the DFT code (4 atoms): 4 s on 8 vCPUs (AMD EPYC).", "LDA single points on r²SCAN's structures, in the DFT code (16 atoms): 59 s on 16 vCPUs (Intel Xeon)."]}